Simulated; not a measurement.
{"material": "Fm-3m VN(100) on F-43m AlP(100)", "family": "metals on semiconductors and insulators", "design": {"substrate": "AlP", "film": "VN", "fit": 1}, "method": "One abrupt interface between two stoichiometric slabs in vacuum, at 0 K, with the film strained to the substrate. Indices are on the axes of each space group's standard setting. Each crystal was relaxed beforehand in r²SCAN+rVV10 in VASP. The learned potential PET-MAD ranked its faces and endings, and with D3 chose the arrangement, and but for magnetic metals and some other magnets set the film's thinning and inner displacements and each slab's far face, which DFT holds as they are. r²SCAN+rVV10 in our DFT code (PAW, 480 eV, dipole correction) relaxed up to 6 Å on each side of the interface, and the same atoms of each slab alone, for up to three pairs of endings. The values are those of the pair with the highest work of separation less the cost of its two cuts, which is the potential's less what the bare slabs gain in DFT. Band edges are those of the unstrained bulk crystals in HSE06, plus any spin–orbit shift from r²SCAN in VASP, lined up by the atoms' potentials in each slab's middle, and followed to the interface along any field there.", "check_against_measurements": {"summary": "The barriers were compared with published measurements on 249 pairs, whatever face was measured and with a pair's two barriers related by its measured gap, and were 0.45 eV off for electrons and 0.53 for holes (root mean square), with the largest misses on wide gaps. Their differences between two substrates under one metal beat predicting none, though for electrons only narrowly without the gaps of over 5 eV, but those between two metals on one substrate didn't: they were 0.44 eV off against 0.38, though 70% of those measured at 0.2 eV or more had the right sign. The works were compared with those of 62 pairs, mostly from liquid drops on ceramics or glass and then raised by 28% (the median by which the solid metals' calculated surface energies exceed their liquids' measured surface tensions), and were 0.76 J/m² too high on average, most of all on nitrides, SiC and diamond, and their differences were worse than predicting none (1.04 against 0.54 J/m²). The dipole is unchecked. Where two metals' barriers were calculated to differ by 0.65 eV or more, the measured difference was typically a third of that, so a ranking of metals is the calculation's, and may not hold in real contacts. The 25 electron barriers that were calculated at 0.6 eV or less, with 1.5 eV or more for holes, were 0.5 eV too low on average. About a fifth of the library was added after this comparison: most of its magnets, ordered alloys and semimetals, every crystal of over 24 atoms, and those with Pr, Nd or a noble gas. Eleven electron barriers with those metals, seven of them Cr's, were then 0.77 eV off, or 0.43 without Cr on BN, which was 2.2 eV too low. Three more were stopped unfinished.", "properties": {"electron barrier": {"bar": "missed, with an error in a change of substrate of 0.63 eV, against a bar of 0.40 and 1.31 for predicting no change", "least_change_taken_as_resolved": "0.65 eV"}, "hole barrier": {"bar": "missed, with an error in a change of substrate of 0.80 eV, against a bar of 0.40 and 1.71 for predicting no change", "least_change_taken_as_resolved": "0.8 eV"}}, "failed": {"a barrier's change between two metals on one substrate": "an error of 0.44 eV, against a bar of 0.40 and 0.38 for predicting no change", "work of separation": "an error in a change of 1.04 J/m², against a bar of 0.45 and 0.54 for predicting no change"}}, "known_limit": "Against measurements of liquid metals on crystals with a gap, this method's works of separation did worse than predicting no change. They are those of ideal, clean faces, and can be many times the measured ones, above all on diamond, SiC and nitrides. Our DFT code often warns that a k-mesh, which is shifted off Γ, lacks the crystal's symmetry. For 107 bulk crystals with that warning, the HSE06 gaps were within 0.1 eV of VASP's. Its effect on the slabs is untested.", "warnings": ["VN is taken to have no magnetic order, and so has no spin here, whether or not r²SCAN would give it a moment.", "Nothing tests how far the two crystals would react in time, or whether this interface could be grown. Other faces, endings or oxygen contents can give very different values."], "caution": "Some of these results are doubtful; see the notes after them.", "substrate": {"formula": "AlP", "space_group": "F-43m", "lattice_lengths_A": [5.464, 5.464, 5.464], "face": "(100)", "cells_in_the_ending": 2, "outer_planes_before_relaxing": "Al, P₂ at 1.4 Å, Al₂ at 2.7 Å", "on_the_relaxed_bare_face": "each element's outermost atom lies at a depth of 0.0 Å for Al and 0.0 Å for P", "hse06_gap_eV": 2.27, "r2scan_rvv10_gap_without_spin_orbit_coupling_eV": 1.86, "spin_orbit_coupling_included": false, "bare_ionisation_energy_eV": 6.11, "bare_electron_affinity_eV": 3.85}, "film": {"formula": "VN", "space_group": "Fm-3m", "lattice_lengths_A": [4.099, 4.099, 4.099], "face": "(100)", "cells_in_the_ending": 1, "outer_planes_before_relaxing": "VN, VN at 2.0 Å", "on_the_relaxed_bare_face": "each element's outermost atom lies at a depth of 0.0 Å for N and 0.2 Å for V", "note": "The lattice lengths are the unstrained crystal's, and the bare levels the strained film's.", "bare_work_function_eV": 3.53}, "fit": "13 cells of VN(100) on 8 of AlP(100), with [05-1] along [001], in 119.4 Å² and 268 atoms; the film is strained by +4.5% and +4.5% in the plane and −2.2% along its normal", "values": {"electron_barrier_eV": 1.06, "hole_barrier_eV": 1.2, "work_of_separation_J_per_m2": 1.44, "shortest_distance_across_A": 1.87, "interface_dipole_eV": -1.38}, "standard_errors": {}, "definitions": {"electron_barrier_eV": "The substrate's conduction edge less the Fermi level.", "hole_barrier_eV": "The Fermi level less the substrate's valence edge.", "work_of_separation_J_per_m2": "The energy to part the interface into two relaxed slabs, with the film still strained.", "shortest_distance_across_A": "The shortest distance between an atom of the substrate and one of the film.", "interface_dipole_eV": "How far joining raises the film's levels against the substrate's, from where a common vacuum level puts them."}, "search": ["the learned potential PET-MAD, with D3's dispersion, relaxed 32 placings of 2 pairs of endings, and has a work of separation of 1.44 J/m² for this one", "AlP(100) is made neutral by a partly filled outer plane, and ends, before relaxing and in 2 cells of its face, in Al, P₂ at 1.4 Å, Al₂ at 2.7 Å", "VN ends, before relaxing and in one cell of its face, in VN, VN at 2.0 Å"], "other_endings": ["in the same DFT with AlP ending in P, Al₂ at 1.4 Å, P₂ at 2.7 Å, which ranks 0.72 J/m² behind: electron barrier 0.63 eV, hole barrier 1.64 eV, dipole −2.21 eV and work of separation 1.02 J/m², with a bare ionisation energy of 7.38 eV for AlP and V–P nearest across (its joined cell's furthest atom, of P, moved 0.84 Å; less sure, for states deep in a bare slab's gap)"], "bonding": "shortest distance across 1.87 Å (N–Al, the film's atom first); contacts within 1.17 times their covalent radii and 0.7 Å of both atoms' shortest: N–Al 4.2 per nm² at 1.87–2.06 Å, V–P 6.7 per nm² at 2.50–2.96 Å, V–Al 1.7 per nm² at 2.57–2.62 Å", "structure": {"cell_A": [[7.727, 7.727, 0.0], [-7.727, 7.727, 0.0], [0.0, 0.0, 43.2]], "symbols": "Al P P Al Al P P Al Al P P Al Al P P Al Al P P Al Al P P Al Al P P Al Al P P Al Al P P Al Al P P Al Al P P Al Al P P Al Al P P Al Al P P Al Al P P Al Al P P Al Al P P Al Al P P Al Al P P Al Al P P Al Al P P Al Al P P Al Al P P Al Al P P Al Al P P Al Al P P Al Al P P Al Al P P Al V N V N V N V N V N V N V N V N V N V N V N V N V N V N V N V N V N V N V N V N V N V N V N V N V N V N V N V N V N V N V N V N V N V N V N V N V N V N V N V N V N V N V N V N V N V N V N V N V N V N V N V N V N V N V N V N V N V N V N V N V N V N V N V N V N V N V N V N V N V N V N V N V N V N V N V N V N V N", "substrate_atoms": 112, "positions_from_the_learned_potential_A": [[-5.79, 9.66, 7.07], [-1.93, 3.62, 7.05], [1.93, 4.12, 7.05], [-7.73, 7.73, 8.45], [-0.0, 3.86, 8.46], [-0.02, 5.79, 9.84], [0.02, 1.93, 9.85], [-1.93, 5.8, 11.22], [5.8, 9.66, 11.2], [-1.93, 3.86, 12.57], [1.93, 3.86, 12.57], [-3.86, 3.86, 13.94], [0.0, 3.86, 13.94], [0.0, 5.8, 15.3], [0.0, 1.93, 15.3], [1.93, 1.93, 16.67], [-1.93, 1.93, 16.67], [-1.93, 3.86, 18.04], [1.93, 3.86, 18.04], [-3.87, 3.87, 19.39], [0.0, 3.9, 19.38], [-0.02, 5.81, 20.79], [-0.04, 1.99, 20.72], [-1.96, 5.77, 22.15], [5.71, 9.68, 22.05], [-2.25, 3.82, 23.5], [1.85, 3.87, 23.59], [-0.23, 3.07, 24.23], [-1.93, 5.8, 7.07], [-5.79, 7.48, 7.05], [-1.93, 7.98, 7.05], [-3.86, 3.86, 8.45], [-3.86, 7.72, 8.46], [-3.88, 9.66, 9.84], [-3.85, 5.79, 9.85], [-5.79, 9.66, 11.22], [1.93, 13.52, 11.2], [-5.8, 7.73, 12.57], [-1.93, 7.73, 12.57], [-7.73, 7.73, 13.94], [-3.86, 7.73, 13.94], [-3.86, 9.66, 15.3], [-3.86, 5.8, 15.3], [-1.93, 5.8, 16.67], [-5.8, 5.8, 16.67], [-5.8, 7.73, 18.04], [-1.93, 7.73, 18.04], [0.01, 0.03, 19.39], [-3.87, 7.74, 19.4], [-3.86, 9.67, 20.8], [-3.87, 5.81, 20.76], [1.88, 2.0, 22.11], [1.94, 13.51, 22.15], [-6.17, 7.8, 23.44], [-1.9, 7.65, 23.56], [-4.09, 7.87, 24.28], [-1.93, 13.52, 7.07], [1.93, 7.48, 7.05], [5.8, 7.98, 7.05], [-3.86, 11.59, 8.45], [3.86, 7.72, 8.46], [3.85, 9.66, 9.84], [3.88, 5.79, 9.85], [1.93, 9.66, 11.22], [1.93, 5.79, 11.2], [1.93, 7.73, 12.57], [5.8, 7.73, 12.57], [0.0, 7.73, 13.94], [3.86, 7.73, 13.94], [3.86, 9.66, 15.3], [3.86, 5.8, 15.3], [-1.93, 13.52, 16.67], [1.93, 5.8, 16.67], [1.93, 7.73, 18.04], [5.8, 7.73, 18.04], [-0.0, 7.73, 19.41], [3.86, 7.67, 19.38], [3.83, 9.62, 20.68], [3.85, 5.79, 20.81], [2.01, 9.56, 22.15], [1.87, 5.76, 22.2], [2.08, 7.66, 23.6], [6.21, 7.81, 23.39], [4.24, 7.13, 24.16], [1.94, 9.66, 7.07], [-1.93, 11.34, 7.05], [1.93, 11.84, 7.05], [0.0, 7.73, 8.45], [-0.0, 11.59, 8.46], [-0.02, 13.52, 9.84], [0.02, 9.66, 9.85], [-1.93, 13.52, 11.22], [-1.93, 9.66, 11.2], [-1.93, 11.59, 12.57], [1.93, 11.59, 12.57], [3.86, 3.86, 13.94], [-0.0, 11.59, 13.94], [-0.0, 13.52, 15.3], [0.0, 9.66, 15.3], [1.93, 9.66, 16.67], [-1.93, 9.66, 16.67], [-1.93, 11.59, 18.04], [1.93, 11.59, 18.04], [3.87, 3.87, 19.41], [0.01, 11.54, 19.4], [0.08, 13.51, 20.69], [0.02, 9.62, 20.83], [-1.82, 13.54, 22.03], [-1.93, 9.64, 22.2], [-1.97, 11.69, 23.47], [2.26, 11.5, 23.46], [0.18, 11.68, 24.26], [0.61, 11.95, 35.95], [-0.57, 10.17, 36.15], [2.41, 10.77, 34.16], [0.62, 11.95, 34.1], [0.61, 11.95, 32.09], [2.39, 10.76, 32.09], [2.38, 10.99, 30.12], [0.53, 11.91, 30.12], [0.79, 11.94, 28.12], [2.36, 10.72, 28.05], [2.5, 11.1, 26.07], [0.52, 11.92, 26.11], [-4.74, 7.79, 35.95], [-5.92, 6.01, 36.15], [-2.94, 6.61, 34.16], [-4.73, 7.79, 34.1], [-4.74, 7.79, 32.09], [-2.96, 6.6, 32.09], [-2.88, 6.33, 30.17], [-4.73, 7.66, 30.12], [-4.75, 7.93, 28.12], [-2.94, 6.55, 28.17], [-2.78, 6.54, 26.33], [-4.57, 7.85, 26.12], [0.02, 14.92, 35.95], [-1.17, 13.14, 36.15], [-5.92, 6.01, 34.16], [0.02, 14.93, 34.1], [0.01, 14.92, 32.09], [-5.93, 6.0, 32.09], [1.81, 13.5, 30.16], [0.03, 14.91, 30.12], [-0.06, 14.97, 28.09], [-5.88, 5.99, 28.14], [1.78, 13.57, 26.3], [0.04, 14.64, 26.06], [-2.36, 11.36, 35.95], [-3.55, 9.57, 36.15], [-0.57, 10.17, 34.16], [-2.35, 11.36, 34.1], [-2.37, 11.35, 32.09], [-0.58, 10.16, 32.09], [-0.51, 9.91, 30.19], [-2.36, 11.29, 30.18], [-2.38, 11.56, 28.27], [-0.55, 10.16, 28.21], [-0.67, 9.88, 26.38], [-2.32, 11.31, 26.29], [2.4, 3.04, 35.95], [1.21, 1.25, 36.15], [-3.54, 9.58, 34.16], [2.4, 3.04, 34.1], [2.39, 3.03, 32.09], [-3.55, 9.57, 32.09], [-3.84, 9.46, 30.18], [2.37, 3.1, 30.14], [2.34, 2.8, 28.22], [-3.51, 9.57, 28.25], [-3.55, 9.82, 26.42], [2.59, 3.12, 26.25], [-0.58, 2.44, 35.95], [5.96, 8.39, 36.15], [1.22, 1.26, 34.16], [-0.57, 2.44, 34.1], [-0.58, 2.44, 32.09], [1.2, 1.25, 32.09], [-6.34, 8.93, 30.14], [-0.53, 2.35, 30.01], [-0.5, 2.09, 27.82], [-6.51, 8.89, 28.06], [-6.55, 8.46, 26.1], [-0.33, 2.12, 25.84], [4.18, 9.57, 35.95], [2.99, 7.79, 36.15], [5.97, 8.39, 34.16], [4.18, 9.58, 34.1], [4.17, 9.57, 32.09], [5.96, 8.38, 32.09], [5.87, 8.51, 30.17], [4.19, 9.68, 30.06], [4.08, 9.82, 27.83], [5.91, 8.4, 27.97], [6.22, 8.06, 26.01], [4.0, 9.79, 26.0], [4.77, 6.6, 35.95], [3.59, 4.82, 36.15], [-1.16, 13.14, 34.16], [4.78, 6.6, 34.1], [4.77, 6.6, 32.09], [-1.18, 13.13, 32.09], [-1.39, 13.12, 30.17], [4.81, 6.71, 30.04], [4.93, 6.63, 27.94], [-1.11, 13.13, 28.16], [-1.36, 13.11, 26.27], [4.7, 6.56, 25.91], [1.8, 6.01, 35.95], [0.62, 4.23, 36.15], [3.59, 4.82, 34.16], [1.81, 6.01, 34.1], [1.8, 6.0, 32.09], [3.58, 4.81, 32.09], [3.79, 4.94, 30.16], [1.83, 6.06, 30.14], [1.77, 6.2, 28.17], [3.62, 4.95, 28.17], [3.78, 4.76, 26.35], [1.81, 6.03, 26.15], [-1.17, 5.41, 35.95], [-2.36, 3.63, 36.15], [0.62, 4.23, 34.16], [-1.17, 5.42, 34.1], [-1.18, 5.41, 32.09], [0.61, 4.22, 32.09], [0.4, 4.12, 30.12], [-1.11, 5.39, 30.09], [-1.32, 5.2, 28.06], [0.61, 4.13, 28.09], [1.15, 4.31, 26.27], [-1.14, 5.43, 26.11], [-4.14, 4.82, 35.95], [2.4, 10.76, 36.15], [-2.35, 3.63, 34.16], [-4.14, 4.82, 34.1], [-4.15, 4.81, 32.09], [-2.37, 3.62, 32.09], [-2.15, 3.57, 30.16], [-4.07, 4.77, 30.07], [-4.11, 4.71, 28.01], [-2.32, 3.53, 27.98], [-2.57, 3.91, 26.04], [-4.14, 5.03, 25.99], [1.21, 8.98, 35.95], [0.02, 7.2, 36.15], [3.0, 7.79, 34.16], [1.21, 8.98, 34.1], [1.2, 8.97, 32.09], [2.98, 7.79, 32.09], [3.25, 7.94, 30.18], [1.32, 9.03, 30.12], [1.15, 8.81, 28.11], [3.02, 7.85, 28.06], [2.45, 7.8, 26.16], [0.97, 8.96, 26.08], [-1.76, 8.38, 35.95], [-2.95, 6.6, 36.15], [0.03, 7.2, 34.16], [-1.76, 8.39, 34.1], [-1.77, 8.38, 32.09], [0.01, 7.19, 32.09], [0.09, 7.4, 30.14], [-1.81, 8.32, 30.18], [-1.56, 8.35, 28.25], [-0.02, 7.08, 28.16], [-0.17, 7.25, 26.27], [-1.85, 8.38, 26.3]], "relaxed_positions_A": [[-5.79, 9.66, 7.07], [-1.93, 3.62, 7.05], [1.93, 4.12, 7.05], [-7.73, 7.73, 8.45], [-0.0, 3.86, 8.46], [-0.02, 5.79, 9.84], [0.02, 1.93, 9.85], [-1.93, 5.8, 11.22], [5.8, 9.66, 11.2], [-1.93, 3.86, 12.57], [1.93, 3.86, 12.57], [-3.86, 3.86, 13.94], [0.0, 3.86, 13.94], [0.0, 5.8, 15.3], [0.0, 1.93, 15.3], [1.93, 1.93, 16.67], [-1.93, 1.93, 16.67], [-1.93, 3.86, 18.04], [1.93, 3.86, 18.04], [-3.88, 3.89, 19.39], [0.01, 3.9, 19.38], [0.02, 5.8, 20.78], [-0.03, 1.98, 20.7], [-1.89, 5.74, 22.18], [5.66, 9.72, 21.95], [-2.21, 3.76, 23.49], [1.59, 3.76, 23.62], [-0.36, 2.46, 24.16], [-1.93, 5.8, 7.07], [-5.79, 7.48, 7.05], [-1.93, 7.98, 7.05], [-3.86, 3.86, 8.45], [-3.86, 7.72, 8.46], [-3.88, 9.66, 9.84], [-3.85, 5.79, 9.85], [-5.79, 9.66, 11.22], [1.93, 13.52, 11.2], [-5.8, 7.73, 12.57], [-1.93, 7.73, 12.57], [-7.73, 7.73, 13.94], [-3.86, 7.73, 13.94], [-3.86, 9.66, 15.3], [-3.86, 5.8, 15.3], [-1.93, 5.8, 16.67], [-5.8, 5.8, 16.67], [-5.8, 7.73, 18.04], [-1.93, 7.73, 18.04], [0.01, 0.02, 19.39], [-3.86, 7.75, 19.43], [-3.83, 9.68, 20.85], [-3.83, 5.81, 20.8], [1.89, 1.96, 22.11], [1.97, 13.51, 22.19], [-6.06, 7.8, 23.47], [-1.79, 7.61, 23.6], [-3.99, 8.09, 24.41], [-1.93, 13.52, 7.07], [1.93, 7.48, 7.05], [5.8, 7.98, 7.05], [-3.86, 11.59, 8.45], [3.86, 7.72, 8.46], [3.85, 9.66, 9.84], [3.88, 5.79, 9.85], [1.93, 9.66, 11.22], [1.93, 5.79, 11.2], [1.93, 7.73, 12.57], [5.8, 7.73, 12.57], [0.0, 7.73, 13.94], [3.86, 7.73, 13.94], [3.86, 9.66, 15.3], [3.86, 5.8, 15.3], [-1.93, 13.52, 16.67], [1.93, 5.8, 16.67], [1.93, 7.73, 18.04], [5.8, 7.73, 18.04], [-0.01, 7.73, 19.42], [3.85, 7.65, 19.38], [3.76, 9.62, 20.64], [3.86, 5.78, 20.85], [1.94, 9.54, 22.16], [1.88, 5.7, 22.25], [2.07, 7.63, 23.59], [6.18, 7.95, 23.4], [4.18, 7.98, 24.48], [1.94, 9.66, 7.07], [-1.93, 11.34, 7.05], [1.93, 11.84, 7.05], [0.0, 7.73, 8.45], [-0.0, 11.59, 8.46], [-0.02, 13.52, 9.84], [0.02, 9.66, 9.85], [-1.93, 13.52, 11.22], [-1.93, 9.66, 11.2], [-1.93, 11.59, 12.57], [1.93, 11.59, 12.57], [3.86, 3.86, 13.94], [0.0, 11.59, 13.94], [0.0, 13.52, 15.3], [0.0, 9.66, 15.3], [1.93, 9.66, 16.67], [-1.93, 9.66, 16.67], [-1.93, 11.59, 18.04], [1.93, 11.59, 18.04], [3.88, 3.87, 19.43], [0.0, 11.56, 19.42], [0.08, 13.52, 20.73], [-0.02, 9.64, 20.83], [-1.83, 13.62, 22.08], [-1.91, 9.67, 22.28], [-2.01, 11.8, 23.54], [2.25, 11.47, 23.46], [0.16, 11.66, 24.24], [0.54, 11.73, 35.93], [-0.65, 9.95, 36.14], [2.33, 10.55, 34.14], [0.54, 11.73, 34.08], [0.53, 11.72, 32.08], [2.31, 10.54, 32.08], [2.26, 10.82, 30.15], [0.43, 11.71, 30.1], [0.68, 11.74, 28.11], [2.22, 10.47, 28.08], [2.42, 10.85, 26.06], [0.48, 11.64, 26.08], [-4.81, 7.57, 35.93], [-6.0, 5.79, 36.14], [-3.02, 6.38, 34.14], [-4.81, 7.57, 34.08], [-4.82, 7.56, 32.08], [-3.04, 6.38, 32.08], [-2.89, 6.05, 30.17], [-4.82, 7.41, 30.13], [-4.83, 7.65, 28.17], [-3.07, 6.33, 28.17], [-3.05, 6.35, 26.31], [-4.75, 7.48, 26.14], [-0.06, 14.7, 35.93], [-1.25, 12.92, 36.14], [-5.99, 5.79, 34.14], [-0.05, 14.7, 34.08], [-0.07, 14.7, 32.08], [-6.01, 5.78, 32.08], [1.78, 13.25, 30.13], [-0.06, 14.69, 30.12], [-0.09, 14.75, 28.05], [-5.97, 5.73, 28.14], [1.72, 13.46, 26.29], [-0.02, 14.41, 25.98], [-2.44, 11.14, 35.93], [-3.62, 9.35, 36.14], [-0.64, 9.95, 34.14], [-2.43, 11.14, 34.08], [-2.44, 11.13, 32.08], [-0.66, 9.94, 32.08], [-0.61, 9.61, 30.14], [-2.45, 11.02, 30.17], [-2.39, 11.38, 28.3], [-0.7, 9.92, 28.22], [-0.75, 9.78, 26.4], [-2.36, 11.21, 26.27], [2.32, 2.81, 35.93], [1.13, 1.03, 36.14], [-3.62, 9.36, 34.14], [2.32, 2.82, 34.08], [2.31, 2.81, 32.08], [-3.63, 9.35, 32.08], [-3.95, 9.25, 30.16], [2.28, 2.89, 30.11], [2.2, 2.62, 28.19], [-3.67, 9.3, 28.22], [-3.53, 9.74, 26.39], [2.6, 2.96, 26.23], [-0.65, 2.22, 35.93], [5.89, 8.16, 36.14], [1.14, 1.04, 34.14], [-0.65, 2.22, 34.08], [-0.66, 2.22, 32.08], [1.12, 1.03, 32.08], [-6.38, 8.72, 30.12], [-0.61, 2.14, 30.09], [-0.73, 2.33, 28.15], [-6.61, 8.73, 28.06], [-6.57, 8.23, 26.13], [-0.38, 1.92, 25.94], [4.1, 9.35, 35.93], [2.91, 7.57, 36.14], [5.89, 8.17, 34.14], [4.11, 9.36, 34.08], [4.09, 9.35, 32.08], [5.88, 8.16, 32.08], [5.77, 8.19, 30.1], [4.13, 9.48, 30.01], [3.85, 9.48, 27.79], [5.92, 8.21, 28.02], [6.25, 7.94, 26.13], [3.8, 9.31, 25.86], [4.7, 6.38, 35.93], [3.51, 4.6, 36.14], [-1.24, 12.92, 34.14], [4.7, 6.38, 34.08], [4.69, 6.38, 32.08], [-1.25, 12.91, 32.08], [-1.47, 12.85, 30.15], [4.73, 6.46, 30.02], [4.87, 6.35, 27.9], [-1.14, 12.93, 28.14], [-1.45, 12.99, 26.19], [4.71, 6.57, 25.88], [1.72, 5.79, 35.93], [0.54, 4.0, 36.14], [3.52, 4.6, 34.14], [1.73, 5.79, 34.08], [1.72, 5.78, 32.08], [3.5, 4.59, 32.08], [3.79, 4.7, 30.1], [1.71, 5.82, 30.11], [1.62, 6.04, 28.18], [3.58, 4.73, 28.13], [3.76, 4.74, 26.27], [1.86, 5.78, 26.13], [-1.25, 5.19, 35.93], [-2.43, 3.41, 36.14], [0.54, 4.01, 34.14], [-1.24, 5.2, 34.08], [-1.25, 5.19, 32.08], [0.53, 4.0, 32.08], [0.36, 3.99, 30.04], [-1.19, 5.14, 30.05], [-1.29, 5.09, 27.96], [0.53, 3.97, 27.99], [1.16, 4.1, 26.15], [-1.29, 5.33, 25.93], [-4.22, 4.6, 35.93], [2.32, 10.54, 36.14], [-2.43, 3.41, 34.14], [-4.22, 4.6, 34.08], [-4.23, 4.59, 32.08], [-2.44, 3.4, 32.08], [-2.31, 3.29, 30.06], [-4.12, 4.54, 30.05], [-4.25, 4.42, 28.01], [-2.46, 3.32, 27.89], [-2.49, 3.91, 25.97], [-4.23, 4.75, 25.97], [1.13, 8.76, 35.93], [-0.06, 6.98, 36.14], [2.92, 7.57, 34.14], [1.13, 8.76, 34.08], [1.12, 8.75, 32.08], [2.91, 7.56, 32.08], [3.24, 7.76, 30.15], [1.26, 8.81, 30.12], [1.07, 8.59, 28.17], [2.92, 7.63, 28.09], [2.26, 7.63, 26.16], [0.79, 8.73, 26.12], [-1.84, 8.16, 35.93], [-3.03, 6.38, 36.14], [-0.05, 6.98, 34.14], [-1.84, 8.17, 34.08], [-1.85, 8.16, 32.08], [-0.07, 6.97, 32.08], [-0.03, 7.22, 30.13], [-1.94, 8.07, 30.16], [-1.8, 8.06, 28.18], [-0.16, 6.88, 28.08], [-0.61, 7.1, 26.06], [-2.1, 8.3, 26.24]], "largest_force_eV_per_A": 0.13}, "notes_on_the_results": {"warnings": ["AlP's bare levels, and so the dipole, are those of its partly filled plane, and may be far from a real surface's. So may the line-up, where the crystals hardly bond.", "The joined cell has rearranged, moving an atom of Al in AlP by 1.6 Å, and another search could end elsewhere.", "Alone, the slab of AlP has rearranged, moving an atom of Al by 1.3 Å. Its bare levels are that slab's, and the work is measured against it."]}, "run_times": ["structure search with the learned potential PET-MAD and D3 (268 atoms): 1,047 s on 16 vCPUs (AMD EPYC).", "r²SCAN+rVV10 potentials and edges of a bulk crystal in our DFT code (2 atoms): 12 s on 16 vCPUs (AMD EPYC).", "HSE06 band edges of a bulk crystal in our DFT code (2 atoms): 4 s on 16 vCPUs (AMD EPYC).", "r²SCAN+rVV10 relaxation of a slab in our DFT code, 6 runs (112 to 268 atoms): 71 to 2,485 s each on 16 vCPUs (AMD EPYC, Intel Xeon).", "r²SCAN+rVV10 single point of a slab in our DFT code, 2 runs (268 atoms): 306 to 529 s each on 60 vCPUs (Intel Xeon).", "r²SCAN+rVV10 single point of a slab in our DFT code, 3 runs (112 to 156 atoms): 82 to 209 s each on 16 vCPUs (AMD EPYC, Intel Xeon)."]}